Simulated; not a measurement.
{"material": "I-42d CuGaS₂(110) on Fm-3m MnS(100)", "family": "junctions of semiconductors and insulators", "design": {"substrate": "MnS", "film": "CuGaS2", "fit": 1}, "method": "One abrupt interface between two stoichiometric slabs in vacuum, at 0 K, with the film strained to the substrate. Indices are on the axes of each space group's standard setting. Each crystal was relaxed beforehand in r²SCAN+rVV10 in VASP. The learned potential PET-MAD ranked its faces and endings, and with D3 chose the arrangement, and but for magnetic metals and some other magnets set the film's thinning and inner displacements and each slab's far face, which DFT holds as they are. r²SCAN+rVV10 in our DFT code (PAW, 480 eV, dipole correction) relaxed up to 6 Å on each side of the interface, and the same atoms of each slab alone, for up to three pairs of endings. The values are those of the pair with the highest work of separation less the cost of its two cuts, which is the potential's less what the bare slabs gain in DFT. Band edges are those of the unstrained bulk crystals in HSE06, plus any spin–orbit shift from r²SCAN in VASP, lined up by the atoms' potentials in each slab's middle, and followed to the interface along any field there.", "check_against_measurements": {"summary": "The valence offsets were compared with published measurements on 103 pairs, whatever face was measured, and the conduction offsets on 40, many of them derived from measured gaps. They were 0.91 and 0.93 eV off (root mean square). Half of the valence offsets were within 0.38 eV, but 19 missed by over 1 eV, and the worst by 3.9 eV. Sorted afterwards, those with a face that is said to be made neutral by a partly filled plane, or with a warning of a field, did no better than predicting no change, and those with a gap of over 6 eV were about 1.2 eV off. The work and the dipole are unchecked. About a fifth of the library was added after this comparison: most of its magnets, ordered alloys and semimetals, every crystal of over 24 atoms, and those with Pr, Nd or a noble gas.", "properties": {"valence offset": {"bar": "missed, with a mean error in a change of 0.92 eV, against a bar of 0.35 and 1.76 for predicting no change", "least_change_taken_as_resolved": "0.95 eV"}, "conduction offset": {"bar": "missed, with a mean error in a change of 0.70 eV, against a bar of 0.35 and 1.42 for predicting no change", "least_change_taken_as_resolved": "0.95 eV"}}}, "known_limit": "Our DFT code often warns that a k-mesh, which is shifted off Γ, lacks the crystal's symmetry. For 107 bulk crystals with that warning, the HSE06 gaps were within 0.1 eV of VASP's. Its effect on the slabs is untested.", "warnings": ["HSE06 can miss a magnet's gap by over 1 eV. It makes those of iron(III)'s and chromium(III)'s oxides too wide, and those of manganese(II)'s compounds too narrow.", "Nothing tests how far the two crystals would react in time, or whether this interface could be grown. Other faces, endings or oxygen contents can give very different values."], "substrate": {"formula": "MnS", "space_group": "Fm-3m", "lattice_lengths_A": [5.145, 5.145, 5.145], "face": "(100)", "cells_in_the_ending": 1, "outer_planes_before_relaxing": "Mn₂S₂, Mn₂S₂ at 2.6 Å", "on_the_relaxed_bare_face": "each element's outermost atom lies at a depth of 0.0 Å for S and 0.2 Å for Mn", "space_group_note": "The group is that without the spins. The cell was relaxed in a magnetic order of lower symmetry.", "hse06_gap_eV": 2.82, "r2scan_rvv10_gap_without_spin_orbit_coupling_eV": 1.64, "spin_orbit_coupling_included": false, "bare_ionisation_energy_eV": 5.33, "bare_electron_affinity_eV": 2.51}, "film": {"formula": "CuGaS2", "space_group": "I-42d", "lattice_lengths_A": [5.306, 5.306, 10.462], "face": "(110)", "cells_in_the_ending": 1, "outer_planes_before_relaxing": "CuGaS₂, CuGaS₂ at 1.9 Å", "on_the_relaxed_bare_face": "each element's outermost atom lies at a depth of 0.0 Å for S, 0.9 Å for Cu and 0.9 Å for Ga", "note": "The lattice lengths are the unstrained crystal's, and the bare levels the strained film's.", "hse06_gap_eV": 2.18, "r2scan_rvv10_gap_without_spin_orbit_coupling_eV": 1.28, "spin_orbit_coupling_included": true, "bare_ionisation_energy_eV": 6.05, "bare_electron_affinity_eV": 3.87}, "fit": "2 cells of CuGaS₂(110) on 3 of MnS(100), with [1-10] along [01-1], in 79.4 Å² and 180 atoms; the film is strained by +4.5% and −3.2% in the plane and −1.3% along its normal", "values": {"valence_offset_eV": 0.39, "conduction_offset_eV": -0.25, "work_of_separation_J_per_m2": 0.68, "shortest_distance_across_A": 2.38, "interface_dipole_eV": 1.12, "alignment": "straddling (type I), with the lower conduction edge in CuGaS₂ and the higher valence edge in CuGaS₂"}, "standard_errors": {}, "definitions": {"valence_offset_eV": "The film's valence edge less the substrate's.", "conduction_offset_eV": "The film's conduction edge less the substrate's.", "work_of_separation_J_per_m2": "The energy to part the interface into two relaxed slabs, with the film still strained.", "shortest_distance_across_A": "The shortest distance between an atom of the substrate and one of the film.", "interface_dipole_eV": "How far joining raises the film's levels against the substrate's, from where a common vacuum level puts them."}, "search": ["the learned potential PET-MAD, with D3's dispersion, relaxed 32 placings, and has a work of separation of 0.69 J/m² for this one", "MnS ends, before relaxing and in one cell of its face, in Mn₂S₂, Mn₂S₂ at 2.6 Å", "CuGaS₂ ends, before relaxing and in one cell of its face, in CuGaS₂, CuGaS₂ at 1.9 Å", "the potential has no spin, and was given Mg in place of Mn"], "other_endings": [], "bonding": "shortest distance across 2.38 Å (Cu–S, the film's atom first); contacts within 1.17 times their covalent radii and 0.7 Å of both atoms' shortest: Cu–S 2.5 per nm² at 2.38–2.52 Å, Ga–S 2.5 per nm² at 2.39–2.40 Å, S–Mn 5.0 per nm² at 2.47–2.56 Å, Cu–Mn 1.3 per nm² at 3.05 Å", "magnetism": ["bulk MnS is antiferromagnetic, with 4.3 µB on Mn, which came lowest from 3 collinear starts in VASP's r²SCAN before it was relaxed, by 76 meV for each magnetic atom; longer and non-collinear orders weren't tried, and the real crystal's may differ", "in our DFT code's spheres, which differ from VASP's, its magnetic atoms nearest the interface have 4.2 to 4.3 µB on Mn, against 4.3 µB on Mn at the bare face; inside the slab they have 4.2 to 4.3 µB on Mn", "MnS's cells are counted as magnetic ones, and its slab's moments needn't cancel", "with spins started as in the bulk, the joined cell has 0.0 µB, and its parts 0.0"], "moments_of_the_structures_atoms_bohr_magnetons": [4.29, 0.03, -4.29, -0.03, 4.3, -0.01, -4.3, 0.01, 4.29, 0.0, -4.29, -0.0, 4.28, -0.0, -4.28, 0.0, 4.23, -0.0, -4.23, -0.0, 4.27, 0.01, -4.28, -0.01, 4.18, -0.01, -4.17, 0.02, 4.29, 0.03, -4.29, -0.03, 4.3, -0.01, -4.3, 0.01, 4.29, 0.0, -4.29, -0.0, 4.28, 0.0, -4.28, -0.0, 4.3, 0.01, -4.3, 0.0, 4.27, -0.0, -4.29, 0.0, 4.26, -0.02, -4.33, 0.01, 4.29, 0.03, -4.29, -0.03, 4.3, -0.01, -4.3, 0.01, 4.29, 0.0, -4.29, -0.0, 4.29, 0.0, -4.29, 0.0, 4.29, -0.0, -4.29, 0.0, 4.22, -0.0, -4.23, 0.01, 4.24, -0.02, -4.22, 0.03, -0.0, 0.0, 0.0, -0.0, -0.0, -0.0, 0.0, -0.0, -0.0, -0.0, -0.0, -0.0, 0.0, 0.0, 0.0, -0.0, -0.0, -0.0, -0.0, -0.0, -0.0, -0.0, -0.0, 0.0, -0.0, -0.0, -0.0, -0.0, 0.0, 0.0, -0.0, -0.0, -0.0, 0.0, -0.0, -0.0, -0.0, -0.0, 0.0, 0.0, -0.0, -0.01, 0.0, -0.0, 0.01, 0.01, -0.0, -0.01, -0.0, 0.0, 0.0, -0.0, 0.0, 0.0, 0.0, -0.0, -0.0, 0.0, 0.0, -0.0, -0.0, -0.0, 0.0, 0.0, 0.0, 0.0, 0.0, 0.0, 0.0, 0.0, -0.0, -0.0, 0.0, 0.0, 0.0, 0.0, -0.0, -0.0, 0.0, 0.0, 0.0, -0.0, 0.0, 0.0, 0.0, 0.0, 0.0, -0.0, -0.0, 0.0, -0.0, 0.0, -0.03, -0.01, 0.0, 0.02], "structure": {"cell_A": [[0.0, 7.261, 0.0], [-10.938, 0.0, 0.0], [0.0, 0.0, 51.84]], "symbols": "Mn S Mn S Mn S Mn S Mn S Mn S Mn S Mn S Mn S Mn S Mn S Mn S Mn S Mn S Mn S Mn S Mn S Mn S Mn S Mn S Mn S Mn S Mn S Mn S Mn S Mn S Mn S Mn S Mn S Mn S Mn S Mn S Mn S Mn S Mn S Mn S Mn S Mn S Mn S Mn S Mn S Mn S S Cu Ga S S Cu Ga S S Cu Ga S S Cu Ga S S Cu Ga S S Cu Ga S S Cu Ga S S Cu Ga S S Cu Ga S S Cu Ga S S Cu Ga S S Cu Ga S S Cu Ga S S Cu Ga S S Cu Ga S S Cu Ga S S Cu Ga S S Cu Ga S S Cu Ga S S Cu Ga S S Cu Ga S S Cu Ga S S Cu Ga S S Cu Ga S", "substrate_atoms": 84, "positions_from_the_learned_potential_A": [[-7.29, 3.57, 6.73], [-5.47, 5.38, 6.55], [-7.29, 7.2, 6.73], [-5.47, 1.75, 6.55], [-5.47, 5.38, 9.17], [-7.29, 7.2, 9.25], [-5.47, 1.75, 9.17], [-7.29, 3.57, 9.25], [-7.29, 7.2, 11.82], [-5.47, 1.75, 11.82], [-7.29, 3.57, 11.82], [-5.47, 5.38, 11.82], [-5.47, 1.77, 14.4], [-7.29, 3.58, 14.4], [-5.47, 5.4, 14.4], [-7.29, 7.21, 14.4], [-7.29, 3.6, 16.97], [-5.47, 5.41, 16.97], [-7.29, 7.23, 16.97], [-5.47, 1.78, 16.97], [-5.46, 5.41, 19.59], [-7.25, 7.24, 19.47], [-5.46, 1.78, 19.51], [-7.26, 3.59, 19.48], [-7.37, 7.19, 21.93], [-5.66, 1.8, 22.31], [-7.39, 3.65, 21.96], [-5.58, 5.4, 22.2], [-3.65, 3.57, 6.73], [-1.82, 5.38, 6.55], [-3.65, 7.2, 6.73], [-1.82, 1.75, 6.55], [-1.82, 5.38, 9.17], [-3.65, 7.2, 9.25], [-1.82, 1.75, 9.17], [-3.65, 3.57, 9.25], [-3.65, 7.2, 11.82], [-1.82, 1.75, 11.82], [-3.65, 3.57, 11.82], [-1.82, 5.38, 11.82], [-1.82, 1.77, 14.4], [-3.65, 3.58, 14.4], [-1.82, 5.4, 14.4], [-3.65, 7.21, 14.4], [-3.65, 3.6, 16.97], [-1.82, 5.41, 16.97], [-3.65, 7.23, 16.97], [-1.82, 1.78, 16.97], [-1.82, 5.41, 19.49], [-3.63, 7.22, 19.73], [-1.82, 1.78, 19.65], [-3.63, 3.6, 19.72], [-3.65, 7.23, 22.39], [-1.83, 1.78, 22.4], [-3.64, 3.61, 22.35], [-1.76, 5.42, 22.66], [-0.0, 3.57, 6.73], [-9.12, 5.38, 6.55], [-0.0, 7.2, 6.73], [-9.12, 1.75, 6.55], [-9.12, 5.38, 9.17], [-0.0, 7.2, 9.25], [-9.12, 1.75, 9.17], [-0.0, 3.57, 9.25], [-10.94, 7.2, 11.82], [-9.12, 1.75, 11.82], [-10.94, 3.57, 11.82], [-9.12, 5.38, 11.82], [-9.12, 1.77, 14.4], [-10.94, 3.58, 14.4], [-9.12, 5.4, 14.4], [-10.94, 7.21, 14.4], [-10.94, 3.6, 16.97], [-9.12, 5.41, 16.97], [-10.94, 7.23, 16.97], [-9.12, 1.78, 16.97], [-9.13, 5.41, 19.54], [-0.05, 7.22, 19.59], [-9.12, 1.79, 19.55], [-0.05, 3.61, 19.61], [-10.82, 0.02, 22.16], [-9.04, 1.77, 22.05], [-10.81, 3.56, 22.21], [-9.09, 5.43, 22.03], [-1.84, 1.77, 44.95], [-2.94, 3.65, 44.42], [-8.3, 3.47, 44.42], [-7.36, 1.74, 45.29], [-4.7, 3.56, 43.09], [-6.27, 1.83, 43.3], [-0.5, 1.83, 43.12], [-4.67, 0.06, 43.13], [-7.38, 1.78, 41.28], [-8.76, 3.61, 41.3], [-3.29, 3.58, 41.28], [-1.88, 1.78, 41.26], [-4.63, 7.23, 39.43], [-6.03, 5.42, 39.42], [-6.01, 1.79, 39.42], [-4.63, 3.61, 39.42], [-1.89, 1.8, 37.57], [-3.29, 3.6, 37.57], [-8.75, 3.61, 37.57], [-7.36, 1.78, 37.56], [-4.63, 3.6, 35.72], [-6.03, 1.79, 35.72], [-6.01, 5.42, 35.72], [-4.63, 7.25, 35.71], [-7.36, 1.8, 33.87], [-8.76, 3.6, 33.86], [-3.28, 3.61, 33.87], [-1.9, 1.78, 33.86], [-4.63, 7.23, 32.02], [-6.03, 5.42, 32.01], [-6.01, 1.79, 32.01], [-4.63, 3.61, 32.01], [-1.89, 1.8, 30.17], [-8.76, 7.24, 30.16], [-8.75, 3.61, 30.16], [-7.36, 1.78, 30.16], [-4.74, 3.58, 28.4], [-6.18, 1.8, 28.16], [-6.09, 5.43, 28.24], [-4.75, 0.01, 28.4], [-7.37, 1.81, 26.21], [-8.78, 3.62, 26.32], [-8.78, 7.25, 26.32], [-1.93, 1.78, 26.58], [-4.33, 7.18, 24.8], [-5.8, 5.48, 24.66], [-5.61, 1.69, 24.68], [-4.45, 3.63, 24.81], [-7.31, 5.4, 44.95], [-8.41, 0.02, 44.42], [-2.83, 7.1, 44.42], [-1.89, 5.37, 45.29], [-10.16, 7.19, 43.09], [-0.8, 5.46, 43.3], [-5.97, 5.46, 43.12], [-10.14, 3.69, 43.13], [-1.91, 5.41, 41.28], [-3.29, 7.24, 41.3], [-8.76, 7.21, 41.28], [-7.35, 5.41, 41.26], [-10.1, 3.6, 39.43], [-0.56, 1.79, 39.42], [-0.54, 5.42, 39.42], [-10.1, 7.25, 39.42], [-7.36, 5.43, 37.57], [-8.76, 7.24, 37.57], [-3.28, 7.24, 37.57], [-1.9, 5.41, 37.56], [-10.1, 7.23, 35.72], [-0.56, 5.42, 35.72], [-0.54, 1.79, 35.72], [-10.1, 3.61, 35.71], [-1.89, 5.43, 33.87], [-3.29, 7.24, 33.86], [-8.75, 7.24, 33.87], [-7.36, 5.41, 33.86], [-10.1, 3.6, 32.02], [-0.56, 1.79, 32.01], [-0.54, 5.42, 32.01], [-10.1, 7.25, 32.01], [-7.36, 5.43, 30.17], [-3.29, 3.6, 30.16], [-3.28, 7.24, 30.16], [-1.9, 5.41, 30.16], [-10.02, 7.24, 28.29], [-0.43, 5.43, 28.39], [-0.48, 1.79, 28.33], [-10.02, 3.6, 28.28], [-1.93, 5.44, 26.69], [-3.25, 7.25, 26.76], [-3.23, 3.61, 26.7], [-7.38, 5.42, 26.29], [-10.34, 3.56, 24.68], [-0.87, 1.83, 24.56], [-0.7, 5.34, 24.79], [-10.42, 7.26, 24.73]], "relaxed_positions_A": [[-7.29, 3.57, 6.73], [-5.47, 5.38, 6.55], [-7.29, 7.2, 6.73], [-5.47, 1.75, 6.55], [-5.47, 5.38, 9.17], [-7.29, 7.2, 9.25], [-5.47, 1.75, 9.17], [-7.29, 3.57, 9.25], [-7.29, 7.2, 11.82], [-5.47, 1.75, 11.82], [-7.29, 3.57, 11.82], [-5.47, 5.38, 11.82], [-5.47, 1.77, 14.4], [-7.29, 3.58, 14.4], [-5.47, 5.4, 14.4], [-7.29, 7.21, 14.4], [-7.29, 3.6, 16.97], [-5.47, 5.41, 16.97], [-7.29, 7.23, 16.97], [-5.47, 1.78, 16.97], [-5.46, 5.41, 19.61], [-7.25, 7.24, 19.45], [-5.45, 1.77, 19.53], [-7.26, 3.58, 19.46], [-7.35, 7.2, 21.92], [-5.68, 1.82, 22.26], [-7.37, 3.71, 21.93], [-5.57, 5.42, 22.15], [-3.65, 3.57, 6.73], [-1.82, 5.38, 6.55], [-3.65, 7.2, 6.73], [-1.82, 1.75, 6.55], [-1.82, 5.38, 9.17], [-3.65, 7.2, 9.25], [-1.82, 1.75, 9.17], [-3.65, 3.57, 9.25], [-3.65, 7.2, 11.82], [-1.82, 1.75, 11.82], [-3.65, 3.57, 11.82], [-1.82, 5.38, 11.82], [-1.82, 1.77, 14.4], [-3.65, 3.58, 14.4], [-1.82, 5.4, 14.4], [-3.65, 7.21, 14.4], [-3.65, 3.6, 16.97], [-1.82, 5.41, 16.97], [-3.65, 7.23, 16.97], [-1.82, 1.78, 16.97], [-1.83, 5.41, 19.5], [-3.63, 7.22, 19.7], [-1.82, 1.78, 19.7], [-3.63, 3.6, 19.7], [-3.62, 7.23, 22.39], [-1.84, 1.79, 22.38], [-3.62, 3.63, 22.35], [-1.77, 5.43, 22.63], [-0.0, 3.57, 6.73], [-9.12, 5.38, 6.55], [-0.0, 7.2, 6.73], [-9.12, 1.75, 6.55], [-9.12, 5.38, 9.17], [-0.0, 7.2, 9.25], [-9.12, 1.75, 9.17], [-0.0, 3.57, 9.25], [-10.94, 7.2, 11.82], [-9.12, 1.75, 11.82], [-10.94, 3.57, 11.82], [-9.12, 5.38, 11.82], [-9.12, 1.77, 14.4], [-10.94, 3.58, 14.4], [-9.12, 5.4, 14.4], [-10.94, 7.21, 14.4], [-10.94, 3.6, 16.97], [-9.12, 5.41, 16.97], [-10.94, 7.23, 16.97], [-9.12, 1.78, 16.97], [-9.13, 5.4, 19.54], [-0.05, 7.22, 19.57], [-9.13, 1.78, 19.55], [-0.06, 3.6, 19.59], [-10.82, 0.07, 22.17], [-9.02, 1.78, 22.01], [-10.8, 3.56, 22.22], [-9.08, 5.45, 21.99], [-1.85, 1.78, 44.94], [-2.94, 3.66, 44.41], [-8.31, 3.47, 44.42], [-7.37, 1.74, 45.29], [-4.7, 3.56, 43.08], [-6.28, 1.83, 43.29], [-0.51, 1.83, 43.12], [-4.68, 0.07, 43.13], [-7.39, 1.79, 41.28], [-8.77, 3.62, 41.3], [-3.3, 3.58, 41.27], [-1.89, 1.79, 41.25], [-4.64, 7.23, 39.42], [-6.03, 5.42, 39.42], [-6.02, 1.8, 39.42], [-4.64, 3.62, 39.41], [-1.9, 1.8, 37.57], [-3.3, 3.61, 37.56], [-8.76, 3.61, 37.57], [-7.37, 1.79, 37.56], [-4.64, 3.6, 35.72], [-6.03, 1.79, 35.71], [-6.02, 5.43, 35.71], [-4.64, 7.25, 35.71], [-7.37, 1.8, 33.87], [-8.77, 3.61, 33.86], [-3.29, 3.61, 33.86], [-1.9, 1.79, 33.86], [-4.64, 7.23, 32.01], [-6.03, 5.42, 32.01], [-6.02, 1.8, 32.01], [-4.64, 3.62, 32.0], [-1.9, 1.8, 30.16], [-8.77, 7.24, 30.16], [-8.76, 3.61, 30.16], [-7.37, 1.79, 30.15], [-4.74, 3.58, 28.38], [-6.17, 1.8, 28.18], [-6.09, 5.43, 28.25], [-4.74, 0.01, 28.37], [-7.37, 1.82, 26.22], [-8.78, 3.62, 26.32], [-8.77, 7.25, 26.33], [-1.93, 1.77, 26.55], [-4.34, 7.18, 24.74], [-5.82, 5.47, 24.66], [-5.65, 1.69, 24.65], [-4.46, 3.63, 24.76], [-7.32, 5.41, 44.94], [-8.41, 0.03, 44.41], [-2.84, 7.1, 44.42], [-1.9, 5.37, 45.29], [-10.17, 7.19, 43.08], [-0.81, 5.46, 43.29], [-5.98, 5.46, 43.12], [-10.15, 3.7, 43.13], [-1.92, 5.42, 41.28], [-3.3, 7.25, 41.3], [-8.77, 7.21, 41.27], [-7.36, 5.42, 41.25], [-10.11, 3.6, 39.42], [-0.56, 1.79, 39.42], [-0.55, 5.43, 39.42], [-10.1, 7.25, 39.41], [-7.37, 5.43, 37.57], [-8.77, 7.24, 37.56], [-3.29, 7.24, 37.57], [-1.9, 5.42, 37.56], [-10.11, 7.23, 35.72], [-0.56, 5.42, 35.71], [-0.55, 1.8, 35.71], [-10.1, 3.62, 35.71], [-1.9, 5.43, 33.87], [-3.3, 7.24, 33.86], [-8.76, 7.24, 33.86], [-7.37, 5.42, 33.86], [-10.11, 3.6, 32.01], [-0.56, 1.79, 32.01], [-0.55, 5.43, 32.01], [-10.1, 7.25, 32.0], [-7.37, 5.43, 30.16], [-3.3, 3.61, 30.16], [-3.29, 7.24, 30.16], [-1.9, 5.42, 30.15], [-10.03, 7.25, 28.28], [-0.44, 5.43, 28.39], [-0.5, 1.79, 28.32], [-10.04, 3.61, 28.27], [-1.94, 5.44, 26.67], [-3.27, 7.24, 26.71], [-3.24, 3.61, 26.67], [-7.38, 5.42, 26.29], [-10.33, 3.57, 24.64], [-0.83, 1.82, 24.54], [-0.71, 5.34, 24.77], [-10.4, 7.25, 24.69]], "largest_force_eV_per_A": 0.073}, "run_times": ["structure search with the learned potential PET-MAD and D3 (180 atoms): 296 s on 16 vCPUs (AMD EPYC).", "r²SCAN+rVV10 potentials and edges of a bulk crystal in our DFT code, 2 runs (4 to 8 atoms): 7 to 8 s each on 16 vCPUs (AMD EPYC).", "HSE06 band edges of a bulk crystal in our DFT code, 2 runs (4 to 8 atoms): 10 to 11 s each on 16 vCPUs (AMD EPYC, Intel Xeon).", "r²SCAN+rVV10 relaxation of a slab in our DFT code, 3 runs (84 to 180 atoms): 105 to 1,161 s each on 16 vCPUs (AMD EPYC, Intel Xeon).", "r²SCAN+rVV10 single point of a slab in our DFT code (180 atoms): 328 s on 60 vCPUs (AMD EPYC).", "r²SCAN+rVV10 single point of a slab in our DFT code, 2 runs (84 to 96 atoms): 40 to 54 s each on 16 vCPUs (AMD EPYC)."]}